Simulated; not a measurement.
{"series": "Reactions of AlCl3 in the gas: exchange at Al–Cl", "what_changes": "the other molecule", "about": "These values are gathered from the members' own records, and the series may have further members that aren't given here. A pair of members is compared in the methods that have both. The methods disagree on it if two put it in opposite orders, each by more than any stated margin, and it's otherwise too close to tell if one is within that margin. Signs are counted likewise. A percentage is null where the mean size is within the margin. Agreement between methods doesn't show that they're right.", "quantities": [{"quantity": "the reaction's enthalpy at 298 K, in kJ/mol", "methods_and_checks": ["Single points in def2-TZVPD in PySCF, on ωB97X-D3(BJ) structures (or in a few cases ωB97X-V's) that the learned potential OrbMol-v2 proposed, with harmonic thermal terms. Each is one reaction of free molecules in the gas, which was listed by rule, and the pair may react faster in another way. Against measurements on small molecules, ωB97M-V missed three of our five marks. Its reaction enthalpies are off by 7 kJ/mol on average (8%) in 27 cases with no transition metal, which passed, and by 20 (24%) in 14 with one, which missed. Its 16 rates of abstraction are off threefold on average, which passed. Its 12 other rates are off twentyfold, and their changes between like cases by 106%, which missed. The worst are its only two of transition metals: Ti(NMe2)4 with NH3 is ten million times too slow, for no known reason, and Fe(CO)4 with H2, which changes spin, 20,000 times too fast. Its 20 activation energies are off by 7 kJ/mol (42%), which missed. In that order CCSD(T), which lacks that Ti case, is off by 6%, 16%, elevenfold, eightfold and 21%. Four more cases have no calculated rate. Nearly all the rates are of silanes and germanes, and none is of Mo, W, Ru, Rh or Ir, nor of an exchange between centres, a silylation, an addition to an oxo or a transfer of O."], "members": [{"member": "AlCl3 + (CH3)2NNH2 → Al(CH3N(CH3)NH)Cl2 + HCl", "note": "Its own record has doubts.", "ωB97M-V": 28.3, "PW6B95-D3(BJ)": 28.7, "PBE0-D3(BJ)": 31.5, "r²SCAN-D4": 28.6}, {"member": "AlCl3 + (CH3)3CNH2 → Al((CH3)3CNH)Cl2 + HCl", "note": "Its own record has doubts.", "ωB97M-V": 51.9, "PW6B95-D3(BJ)": 52.9, "PBE0-D3(BJ)": 53.8, "r²SCAN-D4": 54.4}, {"member": "AlCl3 + Al(C2H5)3 → Al(C2H5)Cl2 + Al(C2H5)2Cl", "ωB97M-V": -39.1, "PW6B95-D3(BJ)": -40.0, "PBE0-D3(BJ)": -39.8, "r²SCAN-D4": -38.0}, {"member": "AlCl3 + Al(CH3)3 → Al(CH3)Cl2 + Al(CH3)2Cl", "note": "Its own record has doubts.", "ωB97M-V": -36.5, "PW6B95-D3(BJ)": -36.6, "PBE0-D3(BJ)": -36.9, "r²SCAN-D4": -35.6}, {"member": "AlCl3 + Al(N(CH3)2)3 → Al(N(CH3)2)Cl2 + Al(N(CH3)2)2Cl", "note": "Its own record has doubts.", "ωB97M-V": -30.4, "PW6B95-D3(BJ)": -30.4, "PBE0-D3(BJ)": -31.8, "r²SCAN-D4": -30.3}, {"member": "AlCl3 + AlH(CH3)2 → AlHCl2 + Al(CH3)2Cl", "note": "Its own record has doubts.", "ωB97M-V": -28.1, "PW6B95-D3(BJ)": -27.9, "PBE0-D3(BJ)": -27.9, "r²SCAN-D4": -26.9}, {"member": "AlCl3 + AlH3 → AlHCl2 + AlH2Cl", "note": "Its own record has doubts.", "ωB97M-V": -18.8, "PW6B95-D3(BJ)": -18.9, "PBE0-D3(BJ)": -18.4, "r²SCAN-D4": -17.9}, {"member": "AlCl3 + AlI3 → AlCl2I + AlClI2", "ωB97M-V": 1.5, "PW6B95-D3(BJ)": 2.6, "PBE0-D3(BJ)": 2.3, "r²SCAN-D4": 1.8}, {"member": "AlCl3 + BH3 → AlHCl2 + BH2Cl", "ωB97M-V": 45.5, "PW6B95-D3(BJ)": 42.8, "PBE0-D3(BJ)": 41.8, "r²SCAN-D4": 46.1}, {"member": "AlCl3 + CH3C(O)OH → Al(CH3C(O)O)Cl2 + HCl", "note": "Its own record has doubts.", "ωB97M-V": -69.9, "PW6B95-D3(BJ)": -69.0, "PBE0-D3(BJ)": -64.8, "r²SCAN-D4": -70.3}, {"member": "AlCl3 + CH3CH(CH3)OH → Al(CH3CH(CH3)O)Cl2 + HCl", "note": "Its own record has doubts.", "ωB97M-V": 11.3, "PW6B95-D3(BJ)": 12.2, "PBE0-D3(BJ)": 16.0, "r²SCAN-D4": 12.6}, {"member": "AlCl3 + CH3CH2OH → Al(CH3CH2O)Cl2 + HCl", "note": "Its own record has doubts.", "ωB97M-V": 12.6, "PW6B95-D3(BJ)": 14.3, "PBE0-D3(BJ)": 17.4, "r²SCAN-D4": 13.3}, {"member": "AlCl3 + CH3OH → Al(CH3O)Cl2 + HCl", "note": "Its own record has doubts.", "ωB97M-V": 13.9, "PW6B95-D3(BJ)": 15.5, "PBE0-D3(BJ)": 19.0, "r²SCAN-D4": 14.5}, {"member": "AlCl3 + CH3SH → Al(CH3S)Cl2 + HCl", "ωB97M-V": 46.8, "PW6B95-D3(BJ)": 44.5, "PBE0-D3(BJ)": 41.6, "r²SCAN-D4": 45.4}, {"member": "AlCl3 + H2O2 → Al(OOH)Cl2 + HCl", "note": "Its own record has doubts.", "ωB97M-V": 2.2, "PW6B95-D3(BJ)": 2.6, "PBE0-D3(BJ)": 9.5, "r²SCAN-D4": -1.8}, {"member": "AlCl3 + HBr → AlBrCl2 + HCl", "note": "Its own record has doubts.", "ωB97M-V": 1.9, "PW6B95-D3(BJ)": 1.0, "PBE0-D3(BJ)": -0.1, "r²SCAN-D4": 2.4}, {"member": "AlCl3 + HCOOH → Al(HCOO)Cl2 + HCl", "note": "Its own record has doubts.", "ωB97M-V": -55.5, "PW6B95-D3(BJ)": -54.2, "PBE0-D3(BJ)": -49.8, "r²SCAN-D4": -55.6}, {"member": "AlCl3 + HI → AlCl2I + HCl", "ωB97M-V": 13.5, "PW6B95-D3(BJ)": 10.5, "PBE0-D3(BJ)": 7.9, "r²SCAN-D4": 13.6}, {"member": "AlCl3 + HN(CH3)2 → Al(N(CH3)2)Cl2 + HCl", "note": "Its own record has doubts.", "ωB97M-V": 50.3, "PW6B95-D3(BJ)": 51.6, "PBE0-D3(BJ)": 51.9, "r²SCAN-D4": 52.2}, {"member": "AlCl3 + N2H4 → Al(NH2NH)Cl2 + HCl", "note": "Its own record has doubts.", "ωB97M-V": 39.5, "PW6B95-D3(BJ)": 39.9, "PBE0-D3(BJ)": 42.1, "r²SCAN-D4": 37.5}, {"member": "AlCl3 + PH3 → Al(PH2)Cl2 + HCl", "ωB97M-V": 101.2, "PW6B95-D3(BJ)": 97.7, "PBE0-D3(BJ)": 91.0, "r²SCAN-D4": 99.6}, {"member": "AlCl3 + Si2Cl6 → Al(SiCl3)Cl2 + SiCl4", "ωB97M-V": 54.8, "PW6B95-D3(BJ)": 53.7, "PBE0-D3(BJ)": 54.0, "r²SCAN-D4": 57.7}, {"member": "AlCl3 + Si2H6 → Al(SiH3)Cl2 + SiH3Cl", "note": "Its own record has doubts.", "ωB97M-V": 51.9, "PW6B95-D3(BJ)": 50.2, "PBE0-D3(BJ)": 50.2, "r²SCAN-D4": 56.2}, {"member": "AlCl3 + Si2H6 → AlHCl2 + SiH3SiH2Cl", "ωB97M-V": 58.5, "PW6B95-D3(BJ)": 59.2, "PBE0-D3(BJ)": 59.0, "r²SCAN-D4": 63.6}, {"member": "AlCl3 + SiH(CH3)3 → AlHCl2 + SiCl(CH3)3", "ωB97M-V": 28.4, "PW6B95-D3(BJ)": 31.0, "PBE0-D3(BJ)": 29.6, "r²SCAN-D4": 33.0}, {"member": "AlCl3 + SiH2Cl2 → Al(SiHCl2)Cl2 + HCl", "ωB97M-V": 152.8, "PW6B95-D3(BJ)": 144.0, "PBE0-D3(BJ)": 135.7, "r²SCAN-D4": 150.0}, {"member": "AlCl3 + SiH2I2 → AlCl2I + SiH2ClI", "ωB97M-V": -2.0, "PW6B95-D3(BJ)": -1.4, "PBE0-D3(BJ)": -1.2, "r²SCAN-D4": -0.5}, {"member": "AlCl3 + SiH3N(CH3)2 → Al(N(CH3)2)Cl2 + SiH3Cl", "note": "Its own record has doubts.", "ωB97M-V": 10.7, "PW6B95-D3(BJ)": 9.5, "PBE0-D3(BJ)": 9.8, "r²SCAN-D4": 9.9}, {"member": "AlCl3 + SiH4 → Al(SiH3)Cl2 + HCl", "ωB97M-V": 144.8, "PW6B95-D3(BJ)": 137.2, "PBE0-D3(BJ)": 128.1, "r²SCAN-D4": 141.7}, {"member": "AlCl3 + SiHCl3 → Al(SiCl3)Cl2 + HCl", "ωB97M-V": 149.8, "PW6B95-D3(BJ)": 140.8, "PBE0-D3(BJ)": 133.0, "r²SCAN-D4": 147.1}, {"member": "AlCl3 + Zn(C2H5)2 → Al(C2H5)Cl2 + Zn(C2H5)Cl", "ωB97M-V": -26.6, "PW6B95-D3(BJ)": -27.8, "PBE0-D3(BJ)": -28.1, "r²SCAN-D4": -23.3}], "agreement": {"margin": 4.0, "all methods": {"on_each_member's_sign": {"agree": 27, "disagree": 0, "too_close_to_tell": 4}, "on_each_pair's_order": {"agree": 429, "disagree": 1, "too_close_to_tell": 35}}, "PW6B95-D3(BJ) against ωB97M-V": {"on_each_member's_sign": {"agree": 27, "disagree": 0, "too_close_to_tell": 4}, "on_each_pair's_order": {"agree": 432, "disagree": 0, "too_close_to_tell": 33}, "mean_difference": -0.935, "mean_absolute_difference_as_percent_of_the_mean_size": 4.3, "mean_absolute_difference_in_changes_between_members_as_percent_of_their_mean_size": 4.7}, "PBE0-D3(BJ) against ωB97M-V": {"on_each_member's_sign": {"agree": 27, "disagree": 0, "too_close_to_tell": 4}, "on_each_pair's_order": {"agree": 431, "disagree": 0, "too_close_to_tell": 34}, "mean_difference": -1.25, "mean_absolute_difference_as_percent_of_the_mean_size": 9.5, "mean_absolute_difference_in_changes_between_members_as_percent_of_their_mean_size": 10.6}, "r²SCAN-D4 against ωB97M-V": {"on_each_member's_sign": {"agree": 27, "disagree": 0, "too_close_to_tell": 4}, "on_each_pair's_order": {"agree": 435, "disagree": 0, "too_close_to_tell": 30}, "mean_difference": 0.51, "mean_absolute_difference_as_percent_of_the_mean_size": 3.9, "mean_absolute_difference_in_changes_between_members_as_percent_of_their_mean_size": 4.0}}}, {"quantity": "the enthalpy of the fastest path's highest saddle over the free reactants at 298 K, in kJ/mol", "methods_and_checks": ["Single points in def2-TZVPD in PySCF, on ωB97X-D3(BJ) structures (or in a few cases ωB97X-V's) that the learned potential OrbMol-v2 proposed, with harmonic thermal terms. Each is one reaction of free molecules in the gas, which was listed by rule, and the pair may react faster in another way. Against measurements on small molecules, ωB97M-V missed three of our five marks. Its reaction enthalpies are off by 7 kJ/mol on average (8%) in 27 cases with no transition metal, which passed, and by 20 (24%) in 14 with one, which missed. Its 16 rates of abstraction are off threefold on average, which passed. Its 12 other rates are off twentyfold, and their changes between like cases by 106%, which missed. The worst are its only two of transition metals: Ti(NMe2)4 with NH3 is ten million times too slow, for no known reason, and Fe(CO)4 with H2, which changes spin, 20,000 times too fast. Its 20 activation energies are off by 7 kJ/mol (42%), which missed. In that order CCSD(T), which lacks that Ti case, is off by 6%, 16%, elevenfold, eightfold and 21%. Four more cases have no calculated rate. Nearly all the rates are of silanes and germanes, and none is of Mo, W, Ru, Rh or Ir, nor of an exchange between centres, a silylation, an addition to an oxo or a transfer of O."], "members": [{"member": "AlCl3 + CH3C(O)OH → Al(CH3C(O)O)Cl2 + HCl", "note": "Its own record has doubts.", "ωB97M-V": -38.9, "PW6B95-D3(BJ)": -37.0, "PBE0-D3(BJ)": -34.3, "r²SCAN-D4": -38.7}, {"member": "AlCl3 + HBr → AlBrCl2 + HCl", "note": "Its own record has doubts.", "ωB97M-V": -9.6, "PW6B95-D3(BJ)": -17.1, "PBE0-D3(BJ)": -28.4, "r²SCAN-D4": -30.2}, {"member": "AlCl3 + HCOOH → Al(HCOO)Cl2 + HCl", "note": "Its own record has doubts.", "ωB97M-V": -32.0, "PW6B95-D3(BJ)": -29.9, "PBE0-D3(BJ)": -26.9, "r²SCAN-D4": -31.4}, {"member": "AlCl3 + HI → AlCl2I + HCl", "ωB97M-V": 3.3, "PW6B95-D3(BJ)": -8.4, "PBE0-D3(BJ)": -20.1, "r²SCAN-D4": -19.6}, {"member": "AlCl3 + PH3 → Al(PH2)Cl2 + HCl", "ωB97M-V": 93.5, "PW6B95-D3(BJ)": 82.4, "PBE0-D3(BJ)": 65.0, "r²SCAN-D4": 70.3}, {"member": "AlCl3 + Si2H6 → Al(SiH3)Cl2 + SiH3Cl", "note": "Its own record has doubts.", "ωB97M-V": 112.7, "PW6B95-D3(BJ)": 103.1, "PBE0-D3(BJ)": 102.3, "r²SCAN-D4": 111.8}, {"member": "AlCl3 + Si2H6 → AlHCl2 + SiH3SiH2Cl", "ωB97M-V": 61.7, "PW6B95-D3(BJ)": 51.8, "PBE0-D3(BJ)": 49.3, "r²SCAN-D4": 55.6}, {"member": "AlCl3 + SiH(CH3)3 → AlHCl2 + SiCl(CH3)3", "ωB97M-V": 38.1, "PW6B95-D3(BJ)": 32.5, "PBE0-D3(BJ)": 28.0, "r²SCAN-D4": 32.1}, {"member": "AlCl3 + SiH2Cl2 → Al(SiHCl2)Cl2 + HCl", "ωB97M-V": 174.0, "PW6B95-D3(BJ)": 157.3, "PBE0-D3(BJ)": 139.0, "r²SCAN-D4": 143.4}, {"member": "AlCl3 + SiH2I2 → AlCl2I + SiH2ClI", "ωB97M-V": 36.0, "PW6B95-D3(BJ)": 24.4, "PBE0-D3(BJ)": 23.0, "r²SCAN-D4": 32.1}, {"member": "AlCl3 + SiH4 → Al(SiH3)Cl2 + HCl", "ωB97M-V": 165.4, "PW6B95-D3(BJ)": 149.4, "PBE0-D3(BJ)": 130.9, "r²SCAN-D4": 134.9}, {"member": "AlCl3 + SiHCl3 → Al(SiCl3)Cl2 + HCl", "ωB97M-V": 170.4, "PW6B95-D3(BJ)": 153.5, "PBE0-D3(BJ)": 136.2, "r²SCAN-D4": 140.7}], "agreement": {"margin": 4.0, "all methods": {"on_each_member's_sign": {"agree": 11, "disagree": 0, "too_close_to_tell": 1}, "on_each_pair's_order": {"agree": 63, "disagree": 0, "too_close_to_tell": 3}}, "PW6B95-D3(BJ) against ωB97M-V": {"on_each_member's_sign": {"agree": 11, "disagree": 0, "too_close_to_tell": 1}, "on_each_pair's_order": {"agree": 64, "disagree": 0, "too_close_to_tell": 2}, "mean_difference": -9.38, "mean_absolute_difference_as_percent_of_the_mean_size": 12.9, "mean_absolute_difference_in_changes_between_members_as_percent_of_their_mean_size": 7.8}, "PBE0-D3(BJ) against ωB97M-V": {"on_each_member's_sign": {"agree": 11, "disagree": 0, "too_close_to_tell": 1}, "on_each_pair's_order": {"agree": 63, "disagree": 0, "too_close_to_tell": 3}, "mean_difference": -17.6, "mean_absolute_difference_as_percent_of_the_mean_size": 24.6, "mean_absolute_difference_in_changes_between_members_as_percent_of_their_mean_size": 17.8}, "r²SCAN-D4 against ωB97M-V": {"on_each_member's_sign": {"agree": 11, "disagree": 0, "too_close_to_tell": 1}, "on_each_pair's_order": {"agree": 63, "disagree": 0, "too_close_to_tell": 3}, "mean_difference": -14.5, "mean_absolute_difference_as_percent_of_the_mean_size": 18.7, "mean_absolute_difference_in_changes_between_members_as_percent_of_their_mean_size": 16.0}}}]}